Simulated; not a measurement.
{"material": "I4/m Nb₄N₅(001) on Pn-3m SiC₂N₄(100)", "family": "metals on semiconductors and insulators", "design": {"substrate": "SiC2N4", "film": "Nb4N5", "fit": 1}, "method": "One abrupt interface between two stoichiometric slabs in vacuum, at 0 K, with the film strained to the substrate. Indices are on the axes of each space group's standard setting. Each crystal was relaxed beforehand in r²SCAN+rVV10 in VASP. The learned potential PET-MAD ranked its faces and endings, and with D3 chose the arrangement, and but for magnetic metals and some other magnets set the film's thinning and inner displacements and each slab's far face, which DFT holds as they are. r²SCAN+rVV10 in our DFT code (PAW, 480 eV, dipole correction) relaxed up to 6 Å on each side of the interface, and the same atoms of each slab alone, for up to three pairs of endings. The values are those of the pair with the highest work of separation less the cost of its two cuts, which is the potential's less what the bare slabs gain in DFT. Band edges are those of the unstrained bulk crystals in HSE06, plus any spin–orbit shift from r²SCAN in VASP, lined up by the atoms' potentials in each slab's middle, and followed to the interface along any field there.", "check_against_measurements": {"summary": "The barriers were compared with published measurements on 249 pairs, whatever face was measured and with a pair's two barriers related by its measured gap, and were 0.45 eV off for electrons and 0.53 for holes (root mean square), with the largest misses on wide gaps. Their differences between two substrates under one metal beat predicting none, though for electrons only narrowly without the gaps of over 5 eV, but those between two metals on one substrate didn't: they were 0.44 eV off against 0.38, though 70% of those measured at 0.2 eV or more had the right sign. The works were compared with those of 62 pairs, mostly from liquid drops on ceramics or glass and then raised by 28% (the median by which the solid metals' calculated surface energies exceed their liquids' measured surface tensions), and were 0.76 J/m² too high on average, most of all on nitrides, SiC and diamond, and their differences were worse than predicting none (1.04 against 0.54 J/m²). The dipole is unchecked. Where two metals' barriers were calculated to differ by 0.65 eV or more, the measured difference was typically a third of that, so a ranking of metals is the calculation's, and may not hold in real contacts. The 25 electron barriers that were calculated at 0.6 eV or less, with 1.5 eV or more for holes, were 0.5 eV too low on average. About a fifth of the library was added after this comparison: most of its magnets, ordered alloys and semimetals, every crystal of over 24 atoms, and those with Pr, Nd or a noble gas. Eleven electron barriers with those metals, seven of them Cr's, were then 0.77 eV off, or 0.43 without Cr on BN, which was 2.2 eV too low. Three more were stopped unfinished.", "properties": {"electron barrier": {"bar": "missed, with an error in a change of substrate of 0.63 eV, against a bar of 0.40 and 1.31 for predicting no change", "least_change_taken_as_resolved": "0.65 eV"}, "hole barrier": {"bar": "missed, with an error in a change of substrate of 0.80 eV, against a bar of 0.40 and 1.71 for predicting no change", "least_change_taken_as_resolved": "0.8 eV"}}, "failed": {"a barrier's change between two metals on one substrate": "an error of 0.44 eV, against a bar of 0.40 and 0.38 for predicting no change", "work of separation": "an error in a change of 1.04 J/m², against a bar of 0.45 and 0.54 for predicting no change"}}, "known_limit": "Against measurements of liquid metals on crystals with a gap, this method's works of separation did worse than predicting no change. They are those of ideal, clean faces, and can be many times the measured ones, above all on diamond, SiC and nitrides.", "warnings": ["Nothing tests how far the two crystals would react in time, or whether this interface could be grown. Other faces, endings or oxygen contents can give very different values."], "caution": "Some of these results are doubtful; see the notes after them.", "substrate": {"formula": "SiC2N4", "space_group": "Pn-3m", "lattice_lengths_A": [6.639, 6.639, 6.639], "face": "(100)", "cells_in_the_ending": 1, "outer_planes_before_relaxing": "N, C at 0.7 Å, N at 1.4 Å, Si at 2.4 Å (the cut goes through a plane of N₂, and leaves it partly filled, with N)", "on_the_relaxed_bare_face": "each element's outermost atom lies at a depth of 0.0 Å for N, 0.3 Å for C and 1.4 Å for Si", "hse06_gap_eV": 5.56, "r2scan_rvv10_gap_without_spin_orbit_coupling_eV": 4.79, "spin_orbit_coupling_included": false, "bare_ionisation_energy_eV": 9.19, "bare_electron_affinity_eV": 3.62}, "film": {"formula": "Nb4N5", "space_group": "I4/m", "lattice_lengths_A": [6.866, 6.866, 4.275], "face": "(001)", "cells_in_the_ending": 1, "outer_planes_before_relaxing": "Nb₄N₅, Nb₄N₅ at 2.1 Å", "on_the_relaxed_bare_face": "each element's outermost atom lies at a depth of 0.0 Å for N and 0.5 Å for Nb", "note": "The lattice lengths are the unstrained crystal's, and the bare levels the strained film's.", "bare_work_function_eV": 3.03}, "fit": "1 cell of Nb₄N₅(001) on 1 of SiC₂N₄(100), with [010] along [010], in 44.1 Å² and 96 atoms; the film is strained by −3.3% and −3.3% in the plane and +1.7% along its normal", "values": {"electron_barrier_eV": 3.25, "hole_barrier_eV": 2.31, "work_of_separation_J_per_m2": 0.95, "shortest_distance_across_A": 2.17, "interface_dipole_eV": -3.85}, "standard_errors": {}, "definitions": {"electron_barrier_eV": "The substrate's conduction edge less the Fermi level.", "hole_barrier_eV": "The Fermi level less the substrate's valence edge.", "work_of_separation_J_per_m2": "The energy to part the interface into two relaxed slabs, with the film still strained.", "shortest_distance_across_A": "The shortest distance between an atom of the substrate and one of the film.", "interface_dipole_eV": "How far joining raises the film's levels against the substrate's, from where a common vacuum level puts them."}, "search": ["the learned potential PET-MAD, with D3's dispersion, relaxed 32 placings, and has a work of separation of 0.97 J/m² for this one", "SiC₂N₄ ends, before relaxing and in one cell of its face, in N, C at 0.7 Å, N at 1.4 Å, Si at 2.4 Å (the cut goes through a plane of N₂, and leaves it partly filled, with N)", "Nb₄N₅ ends, before relaxing and in one cell of its face, in Nb₄N₅, Nb₄N₅ at 2.1 Å"], "other_endings": [], "bonding": "shortest distance across 2.17 Å (Nb–N, the film's atom first); contacts within 1.17 times their covalent radii and 0.7 Å of both atoms' shortest: Nb–N 4.5 per nm² at 2.17–2.29 Å, Nb–C 2.3 per nm² at 2.64 Å", "structure": {"cell_A": [[6.639, 0.0, 0.0], [0.0, 6.639, 0.0], [0.0, 0.0, 46.08]], "symbols": "N C N Si N N C C N N Si N N C C N N Si N N C C N N Si N N C C N N Si N N C C N N Si N C N Nb Nb Nb Nb N N N N N Nb Nb Nb Nb N N N N N Nb Nb Nb Nb N N N N N Nb Nb Nb Nb N N N N N Nb Nb Nb Nb N N N N N Nb Nb Nb Nb N N N N N", "substrate_atoms": 42, "positions_from_the_learned_potential_A": [[6.25, 0.35, 7.11], [5.96, 1.15, 7.92], [5.72, 2.09, 8.79], [4.47, 2.38, 9.74], [3.15, 1.41, 9.97], [4.36, 3.82, 10.6], [2.1, 1.26, 10.56], [5.11, 4.78, 10.74], [1.06, 1.09, 11.12], [5.75, 5.76, 10.93], [0.05, 0.04, 12.0], [5.67, 0.97, 12.93], [0.97, 5.67, 12.93], [4.98, 1.66, 13.62], [1.66, 4.98, 13.62], [4.29, 2.35, 14.32], [2.35, 4.29, 14.32], [3.32, 3.32, 15.28], [2.35, 2.35, 16.25], [4.29, 4.29, 16.25], [1.66, 1.66, 16.94], [4.98, 4.98, 16.94], [0.97, 0.97, 17.64], [5.67, 5.67, 17.64], [0.0, 0.0, 18.6], [5.67, 0.97, 19.57], [0.97, 5.67, 19.57], [4.98, 1.66, 20.26], [1.66, 4.98, 20.26], [4.29, 2.35, 20.96], [2.35, 4.29, 20.96], [3.28, 3.28, 21.85], [2.24, 2.28, 22.79], [4.25, 4.22, 22.93], [1.52, 1.42, 23.17], [5.16, 4.53, 23.62], [0.69, 0.56, 23.51], [6.1, 4.79, 24.4], [0.74, 5.83, 24.41], [2.04, 5.46, 25.36], [2.5, 4.26, 25.45], [3.01, 3.21, 25.6], [1.32, 3.81, 38.53], [6.46, 6.47, 38.54], [5.22, 2.57, 38.53], [2.56, 1.07, 38.54], [0.57, 1.82, 38.97], [1.85, 5.78, 38.72], [5.93, 4.5, 38.72], [3.25, 3.1, 38.72], [4.53, 0.54, 38.72], [4.55, 0.42, 36.51], [3.23, 3.22, 36.52], [1.98, 5.8, 36.51], [5.81, 4.48, 36.51], [3.89, 5.14, 36.48], [5.27, 2.44, 36.54], [2.51, 1.21, 36.54], [6.6, 6.53, 36.54], [1.19, 3.76, 36.54], [1.26, 3.74, 34.36], [6.51, 6.54, 34.36], [5.3, 2.52, 34.35], [2.48, 1.13, 34.36], [0.57, 1.82, 34.35], [1.9, 5.75, 34.34], [5.88, 4.53, 34.33], [3.28, 3.15, 34.34], [4.51, 0.5, 34.34], [4.59, 0.42, 32.17], [3.2, 3.22, 32.16], [1.98, 5.84, 32.17], [5.81, 4.44, 32.18], [3.89, 5.14, 32.2], [5.22, 2.43, 32.23], [2.56, 1.21, 32.22], [6.6, 6.46, 32.22], [1.19, 3.82, 32.23], [1.25, 3.74, 30.04], [6.56, 6.56, 30.02], [5.26, 2.49, 30.05], [2.48, 1.17, 30.03], [0.56, 1.83, 30.07], [1.95, 5.76, 30.01], [5.84, 4.53, 30.02], [3.27, 3.2, 30.01], [4.51, 0.44, 30.01], [4.63, 0.47, 28.03], [3.12, 3.12, 27.91], [1.9, 5.88, 27.98], [5.84, 4.4, 28.03], [3.91, 5.16, 27.67], [5.15, 2.46, 27.85], [2.6, 1.16, 27.83], [6.57, 6.41, 27.8], [1.18, 3.86, 27.88]], "relaxed_positions_A": [[6.25, 0.35, 7.11], [5.96, 1.15, 7.92], [5.72, 2.09, 8.79], [4.47, 2.38, 9.74], [3.15, 1.41, 9.97], [4.36, 3.82, 10.6], [2.1, 1.26, 10.56], [5.11, 4.78, 10.74], [1.06, 1.09, 11.12], [5.75, 5.76, 10.93], [0.05, 0.04, 12.0], [5.67, 0.97, 12.93], [0.97, 5.67, 12.93], [4.98, 1.66, 13.62], [1.66, 4.98, 13.62], [4.29, 2.35, 14.32], [2.35, 4.29, 14.32], [3.32, 3.32, 15.28], [2.35, 2.35, 16.25], [4.29, 4.29, 16.25], [1.66, 1.66, 16.94], [4.98, 4.98, 16.94], [0.97, 0.97, 17.64], [5.67, 5.67, 17.64], [0.0, 0.0, 18.6], [5.67, 0.97, 19.57], [0.97, 5.67, 19.57], [4.98, 1.66, 20.26], [1.66, 4.98, 20.26], [4.29, 2.35, 20.96], [2.35, 4.29, 20.96], [3.22, 3.23, 21.92], [2.13, 2.21, 22.68], [4.13, 4.16, 23.01], [1.59, 1.34, 23.31], [5.01, 4.54, 23.73], [0.98, 0.5, 23.95], [5.88, 4.96, 24.49], [0.88, 5.41, 23.96], [1.89, 4.95, 25.37], [2.48, 3.83, 25.36], [3.06, 2.79, 25.47], [1.32, 3.33, 38.3], [6.46, 5.99, 38.31], [5.22, 2.09, 38.3], [2.56, 0.59, 38.31], [0.57, 1.34, 38.74], [1.85, 5.3, 38.49], [5.92, 4.02, 38.49], [3.25, 2.62, 38.49], [4.53, 0.06, 38.49], [4.54, -0.07, 36.28], [3.22, 2.74, 36.29], [1.97, 5.32, 36.28], [5.8, 4.0, 36.28], [3.89, 4.66, 36.25], [5.27, 1.96, 36.31], [2.5, 0.73, 36.31], [6.59, 6.05, 36.31], [1.18, 3.28, 36.31], [1.26, 3.25, 34.13], [6.51, 6.06, 34.13], [5.29, 2.04, 34.12], [2.48, 0.64, 34.12], [0.57, 1.34, 34.12], [1.89, 5.27, 34.11], [5.88, 4.05, 34.1], [3.27, 2.66, 34.11], [4.5, 0.02, 34.11], [4.57, -0.07, 31.89], [3.18, 2.76, 31.88], [1.98, 5.36, 31.88], [5.79, 3.97, 31.88], [3.88, 4.66, 31.94], [5.2, 1.96, 32.01], [2.56, 0.74, 32.01], [6.59, 5.98, 32.0], [1.17, 3.35, 32.01], [1.26, 3.26, 29.82], [6.54, 6.09, 29.8], [5.28, 2.02, 29.82], [2.45, 0.65, 29.83], [0.56, 1.36, 29.8], [1.9, 5.27, 29.73], [5.85, 4.05, 29.75], [3.27, 2.69, 29.75], [4.48, -0.01, 29.76], [4.64, -0.02, 27.76], [3.09, 2.65, 27.64], [1.87, 5.44, 27.61], [5.82, 3.9, 27.74], [3.9, 4.69, 27.49], [5.16, 1.96, 27.63], [2.58, 0.69, 27.61], [6.56, 5.95, 27.59], [1.16, 3.34, 27.68]], "largest_force_eV_per_A": 0.046}, "notes_on_the_results": {"warnings": ["The slab of SiC₂N₄ carries a field, by which its levels are put 0.18 eV higher at the interface than in its middle. The values are less sure for that.", "Alone, the slab of SiC₂N₄ has states deep in its gap, as a face that isn't fully reconstructed does. Its bare levels, the dipole and the work may therefore be far from a real surface's, and so may the line-up where the crystals hardly bond.", "The joined cell has rearranged, moving an atom of N in SiC₂N₄ by 2.7 Å, and another search could end elsewhere.", "Alone, the slab of SiC₂N₄ has rearranged, moving an atom of N by 2.4 Å. Its bare levels are that slab's, and the work is measured against it."]}, "run_times": ["structure search with the learned potential PET-MAD and D3 (96 atoms): 353 s on 16 vCPUs (AMD EPYC).", "r²SCAN+rVV10 potentials and edges of a bulk crystal in our DFT code (14 atoms): 5 s on 16 vCPUs (AMD EPYC).", "HSE06 band edges of a bulk crystal in our DFT code (14 atoms): 7 s on 16 vCPUs (AMD EPYC).", "r²SCAN+rVV10 relaxation of a slab in our DFT code, 4 runs (42 to 96 atoms): 132 to 1,240 s each on 16 vCPUs (AMD EPYC).", "r²SCAN+rVV10 single point of a slab in our DFT code, 3 runs (42 to 96 atoms): 50 to 162 s each on 16 vCPUs (AMD EPYC, Intel Xeon)."]}